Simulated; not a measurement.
{"series": "Local modes of B_Ga–Zn_Ga(-1) across hosts", "what_changes": "the host", "about": "These values are gathered from the members' own records, and the series may have further members that aren't given here. A pair of members is compared in the methods that have both. The methods disagree on it if two put it in opposite orders, each by more than any stated margin, and it's otherwise too close to tell if one is within that margin. Signs are counted likewise. A percentage is null where the mean size is within the margin. Agreement between methods doesn't show that they're right.", "quantities": [{"quantity": "the harmonic wavenumber of the highest local vibrational mode of the defect's light atoms and their neighbours, in cm⁻¹", "methods_and_checks": ["Plane-wave PAW DFT in VASP, by finite displacements, in cells of 64 to 224 sites. Each method relaxes the defect itself, on one fixed lattice. A mode counts as local only outside the host's phonon bands, so a defect with none may still vibrate faster than one whose mode lies in a gap between them. Another method's value is for the mode that is highest in r²SCAN, though it may not be that method's own highest. It's r²SCAN's value times their ratio, which may be from a smaller cell or fewer k-points. A small v is a vacancy. For modes of heavier atoms, r²SCAN passed a check against 45 measured lines in semiconductors, with none in an oxide. It found no mode for one. Its harmonic values of the rest were 2.0% off on average and 9% at worst, and its changes between defects in one host were 8% off, with the right sign in 269 of the 270 that were over 3%. HSE06 was about 2% off, and PBEsol and RPBE 3 to 4% too low."], "members": [{"member": "wurtzite GaN", "note": "In r²SCAN it lies 7% above the host's phonon bands. The light atom with the largest share is B (49%), which is nearest to N at 1.60 Å and N at 1.67 Å.", "r²SCAN": 796.0, "HSE06": 814.0, "PBEsol": 787.0, "RPBE": 800.0}, {"member": "zinc-blende GaAs", "note": "In r²SCAN it lies 79% above the host's phonon bands. The light atom with the largest share is B (94%), which is nearest to As at 2.16 Å and As at 2.17 Å.", "r²SCAN": 510.0, "HSE06": 535.0, "PBEsol": 513.0, "RPBE": 527.0}], "agreement": {"margin": 10.0, "all methods": {"on_each_member's_sign": {"agree": 2, "disagree": 0}, "on_each_pair's_order": {"agree": 1, "disagree": 0}}, "HSE06 against r²SCAN": {"on_each_member's_sign": {"agree": 2, "disagree": 0}, "on_each_pair's_order": {"agree": 1, "disagree": 0}, "mean_difference": 21.5, "mean_absolute_difference_as_percent_of_the_mean_size": 3.3, "mean_absolute_difference_in_changes_between_members_as_percent_of_their_mean_size": 2.4}, "PBEsol against r²SCAN": {"on_each_member's_sign": {"agree": 2, "disagree": 0}, "on_each_pair's_order": {"agree": 1, "disagree": 0}, "mean_difference": -3.0, "mean_absolute_difference_as_percent_of_the_mean_size": 0.9, "mean_absolute_difference_in_changes_between_members_as_percent_of_their_mean_size": 4.2}, "RPBE against r²SCAN": {"on_each_member's_sign": {"agree": 2, "disagree": 0}, "on_each_pair's_order": {"agree": 1, "disagree": 0}, "mean_difference": 10.5, "mean_absolute_difference_as_percent_of_the_mean_size": 1.6, "mean_absolute_difference_in_changes_between_members_as_percent_of_their_mean_size": 4.5}}}]}